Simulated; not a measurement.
{"material": "I4/mcm CuAl₂(211) on F-43m AlSb(110)", "family": "metals on semiconductors and insulators", "design": {"substrate": "AlSb", "film": "CuAl2", "fit": 1}, "method": "One abrupt interface between two stoichiometric slabs in vacuum, at 0 K, with the film strained to the substrate. Indices are on the axes of each space group's standard setting. Each crystal was relaxed beforehand in r²SCAN+rVV10 in VASP. The learned potential PET-MAD ranked its faces and endings, and with D3 chose the arrangement, and but for magnetic metals and some other magnets set the film's thinning and inner displacements and each slab's far face, which DFT holds as they are. r²SCAN+rVV10 in our DFT code (PAW, 480 eV, dipole correction) relaxed up to 6 Å on each side of the interface, and the same atoms of each slab alone, for up to three pairs of endings. The values are those of the pair with the highest work of separation less the cost of its two cuts, which is the potential's less what the bare slabs gain in DFT. Band edges are those of the unstrained bulk crystals in HSE06, plus any spin–orbit shift from r²SCAN in VASP, lined up by the atoms' potentials in each slab's middle, and followed to the interface along any field there.", "check_against_measurements": {"summary": "The barriers were compared with published measurements on 249 pairs, whatever face was measured and with a pair's two barriers related by its measured gap, and were 0.45 eV off for electrons and 0.53 for holes (root mean square), with the largest misses on wide gaps. Their differences between two substrates under one metal beat predicting none, though for electrons only narrowly without the gaps of over 5 eV, but those between two metals on one substrate didn't: they were 0.44 eV off against 0.38, though 70% of those measured at 0.2 eV or more had the right sign. The works were compared with those of 62 pairs, mostly from liquid drops on ceramics or glass and then raised by 28% (the median by which the solid metals' calculated surface energies exceed their liquids' measured surface tensions), and were 0.76 J/m² too high on average, most of all on nitrides, SiC and diamond, and their differences were worse than predicting none (1.04 against 0.54 J/m²). The dipole is unchecked. Where two metals' barriers were calculated to differ by 0.65 eV or more, the measured difference was typically a third of that, so a ranking of metals is the calculation's, and may not hold in real contacts. The 25 electron barriers that were calculated at 0.6 eV or less, with 1.5 eV or more for holes, were 0.5 eV too low on average. About a fifth of the library was added after this comparison: most of its magnets, ordered alloys and semimetals, every crystal of over 24 atoms, and those with Pr, Nd or a noble gas. Eleven electron barriers with those metals, seven of them Cr's, were then 0.77 eV off, or 0.43 without Cr on BN, which was 2.2 eV too low. Three more were stopped unfinished.", "properties": {"electron barrier": {"bar": "missed, with an error in a change of substrate of 0.63 eV, against a bar of 0.40 and 1.31 for predicting no change", "least_change_taken_as_resolved": "0.65 eV"}, "hole barrier": {"bar": "missed, with an error in a change of substrate of 0.80 eV, against a bar of 0.40 and 1.71 for predicting no change", "least_change_taken_as_resolved": "0.8 eV"}}, "failed": {"a barrier's change between two metals on one substrate": "an error of 0.44 eV, against a bar of 0.40 and 0.38 for predicting no change", "work of separation": "an error in a change of 1.04 J/m², against a bar of 0.45 and 0.54 for predicting no change"}}, "known_limit": "Against measurements of liquid metals on crystals with a gap, this method's works of separation did worse than predicting no change. They are those of ideal, clean faces, and can be many times the measured ones, above all on diamond, SiC and nitrides. Our DFT code often warns that a k-mesh, which is shifted off Γ, lacks the crystal's symmetry. For 107 bulk crystals with that warning, the HSE06 gaps were within 0.1 eV of VASP's. Its effect on the slabs is untested.", "warnings": ["Nothing tests how far the two crystals would react in time, or whether this interface could be grown. Other faces, endings or oxygen contents can give very different values."], "substrate": {"formula": "AlSb", "space_group": "F-43m", "lattice_lengths_A": [6.165, 6.165, 6.165], "face": "(110)", "cells_in_the_ending": 1, "outer_planes_before_relaxing": "AlSb, AlSb at 2.2 Å", "on_the_relaxed_bare_face": "each element's outermost atom lies at a depth of 0.0 Å for Sb and 0.8 Å for Al", "hse06_gap_eV": 1.55, "r2scan_rvv10_gap_without_spin_orbit_coupling_eV": 1.45, "spin_orbit_coupling_included": true, "bare_ionisation_energy_eV": 5.07, "bare_electron_affinity_eV": 3.52}, "film": {"formula": "CuAl2", "space_group": "I4/mcm", "lattice_lengths_A": [5.99, 5.99, 4.791], "face": "(211)", "cells_in_the_ending": 1, "outer_planes_before_relaxing": "CuAl, Al₂ at 0.6 Å, CuAl at 1.1 Å, CuAl at 2.4 Å", "on_the_relaxed_bare_face": "each element's outermost atom lies at a depth of 0.0 Å for Cu and 0.3 Å for Al", "note": "The lattice lengths are the unstrained crystal's, and the bare levels the strained film's.", "bare_work_function_eV": 4.24}, "fit": "3 cells of CuAl₂(211) on 4 of AlSb(110), with [01-1] along [1-1-2], in 107.5 Å² and 178 atoms; the film is strained by −1.0% and −1.6% in the plane and +1.5% along its normal", "values": {"electron_barrier_eV": 0.9, "hole_barrier_eV": 0.65, "work_of_separation_J_per_m2": 1.18, "shortest_distance_across_A": 2.37, "interface_dipole_eV": -0.18}, "standard_errors": {}, "definitions": {"electron_barrier_eV": "The substrate's conduction edge less the Fermi level.", "hole_barrier_eV": "The Fermi level less the substrate's valence edge.", "work_of_separation_J_per_m2": "The energy to part the interface into two relaxed slabs, with the film still strained.", "shortest_distance_across_A": "The shortest distance between an atom of the substrate and one of the film.", "interface_dipole_eV": "How far joining raises the film's levels against the substrate's, from where a common vacuum level puts them."}, "search": ["the learned potential PET-MAD, with D3's dispersion, relaxed 32 placings, and has a work of separation of 1.26 J/m² for this one", "AlSb ends, before relaxing and in one cell of its face, in AlSb, AlSb at 2.2 Å", "CuAl₂ ends, before relaxing and in one cell of its face, in CuAl, Al₂ at 0.6 Å, CuAl at 1.1 Å, CuAl at 2.4 Å"], "other_endings": [], "bonding": "shortest distance across 2.37 Å (Cu–Al, the film's atom first); contacts within 1.17 times their covalent radii and 0.7 Å of both atoms' shortest: Cu–Al 2.8 per nm² at 2.37–2.62 Å, Cu–Sb 1.9 per nm² at 2.59 Å, Al–Sb 5.6 per nm² at 2.68–3.02 Å, Al–Al 0.9 per nm² at 2.82 Å", "structure": {"cell_A": [[4.359, 6.165, 0.0], [-13.078, 6.165, 0.0], [0.0, 0.0, 48.0]], "symbols": "Al Sb Al Sb Al Sb Al Sb Al Sb Al Sb Al Sb Al Sb Al Sb Al Sb Al Sb Al Sb Al Sb Al Sb Al Sb Al Sb Al Sb Al Sb Al Sb Al Sb Al Sb Al Sb Al Sb Al Sb Al Sb Al Sb Al Sb Al Sb Al Sb Al Sb Al Sb Al Sb Al Sb Al Sb Al Sb Al Sb Al Sb Al Sb Al Sb Al Sb Al Sb Al Sb Al Sb Al Sb Cu Al Al Al Al Cu Cu Al Al Al Al Cu Cu Al Al Al Al Cu Cu Al Al Al Al Cu Cu Al Al Al Al Cu Cu Al Al Al Al Cu Cu Al Al Al Al Cu Cu Al Al Al Al Cu Cu Al Al Al Al Cu Cu Al Al Al Al Cu Cu Al Al Al Al Cu Cu Al Al Al Al Cu Cu Al Al Al Al Cu Cu Al Al Al Al Cu Cu Al Al Al Al Cu", "substrate_atoms": 88, "positions_from_the_learned_potential_A": [[-8.73, 6.65, 7.6], [-6.54, 7.9, 6.79], [-6.54, 9.22, 9.11], [-8.72, 10.77, 9.25], [-8.72, 6.19, 11.41], [-6.54, 7.74, 11.37], [-6.54, 9.25, 13.57], [-8.72, 10.79, 13.57], [-8.72, 6.17, 15.75], [-6.54, 7.71, 15.75], [-6.54, 9.25, 17.93], [-8.72, 10.79, 17.93], [-8.72, 6.17, 20.11], [-6.54, 7.71, 20.11], [-6.54, 9.25, 22.29], [-8.72, 10.79, 22.29], [-8.73, 6.16, 24.49], [-6.53, 7.67, 24.44], [-6.55, 9.31, 26.51], [-8.72, 10.78, 26.57], [-8.61, 5.99, 29.09], [-6.48, 7.77, 28.66], [-4.37, 6.65, 7.6], [-2.18, 7.9, 6.79], [-2.18, 9.22, 9.11], [-8.72, 4.61, 9.25], [-4.36, 6.19, 11.41], [-2.18, 7.74, 11.37], [-2.18, 9.25, 13.57], [-8.72, 4.62, 13.57], [-4.36, 6.17, 15.75], [-2.18, 7.71, 15.75], [-6.54, 3.08, 17.93], [-8.72, 4.62, 17.93], [-4.36, 6.17, 20.11], [-2.18, 7.71, 20.11], [-6.54, 3.08, 22.29], [-8.72, 4.62, 22.29], [-4.37, 6.13, 24.47], [-2.19, 7.66, 24.43], [-2.23, 9.25, 26.53], [-8.72, 4.65, 26.73], [-4.5, 5.94, 28.91], [-2.4, 7.63, 28.62], [-0.01, 0.49, 7.6], [-10.9, 7.9, 6.79], [-10.9, 9.22, 9.11], [0.0, 4.61, 9.25], [-0.0, 0.02, 11.41], [-10.9, 7.74, 11.37], [2.18, 3.08, 13.57], [0.0, 4.62, 13.57], [-0.0, 0.0, 15.75], [-10.9, 7.71, 15.75], [2.18, 3.08, 17.93], [0.0, 4.62, 17.93], [4.36, 6.17, 20.11], [-10.9, 7.71, 20.11], [2.18, 3.08, 22.29], [0.0, 4.62, 22.29], [-0.01, 0.02, 24.43], [-10.9, 7.7, 24.44], [-10.86, 9.26, 26.59], [0.02, 4.62, 26.73], [-8.63, 12.16, 28.83], [-10.86, 7.63, 28.68], [-0.01, 6.65, 7.6], [-2.18, 1.73, 6.79], [-2.18, 3.06, 9.11], [-4.36, 4.61, 9.25], [-0.0, 6.19, 11.41], [-2.18, 1.57, 11.37], [-2.18, 3.08, 13.57], [-4.36, 4.62, 13.57], [-0.0, 6.17, 15.75], [-2.18, 1.54, 15.75], [-2.18, 3.08, 17.93], [-4.36, 4.62, 17.93], [0.0, 6.17, 20.11], [-2.18, 1.54, 20.11], [-2.18, 3.08, 22.29], [-4.36, 4.62, 22.29], [0.0, 6.14, 24.5], [-2.19, 1.54, 24.46], [-2.19, 3.12, 26.58], [-4.4, 4.55, 26.63], [-0.15, 6.16, 28.92], [-2.04, 1.47, 28.65], [1.9, 7.1, 41.21], [1.25, 2.95, 40.86], [0.06, 5.58, 40.7], [-0.0, 0.39, 40.78], [-1.41, 2.94, 40.4], [2.45, 5.0, 40.18], [-1.56, 5.0, 38.9], [2.13, 7.01, 38.69], [0.78, 1.46, 38.4], [0.81, 4.33, 38.28], [-9.19, 11.15, 37.99], [-1.2, 2.92, 37.76], [-0.86, 0.88, 36.56], [-1.57, 4.99, 36.35], [1.48, 5.62, 36.04], [-2.83, 2.31, 35.95], [0.21, 2.95, 35.59], [-9.21, 11.15, 35.45], [-0.17, 5.0, 34.15], [-0.88, 0.89, 34.04], [-2.19, 3.6, 33.7], [2.23, 4.36, 33.64], [0.93, 7.08, 33.3], [0.17, 2.95, 32.96], [0.45, 0.83, 31.89], [-0.06, 5.01, 31.52], [2.91, 5.42, 31.23], [-1.46, 2.48, 31.14], [1.65, 2.91, 30.91], [1.02, 7.03, 30.82], [-2.46, 9.16, 41.21], [-3.11, 5.01, 40.86], [-4.3, 7.64, 40.7], [-4.36, 2.45, 40.78], [-5.77, 5.0, 40.4], [-1.91, 7.05, 40.18], [-5.92, 7.05, 38.9], [-2.23, 9.06, 38.69], [-3.58, 3.51, 38.4], [-3.55, 6.39, 38.28], [-0.47, 7.04, 37.99], [-5.56, 4.98, 37.76], [-5.22, 2.93, 36.56], [-5.92, 7.04, 36.35], [-2.87, 7.67, 36.04], [-7.19, 4.36, 35.95], [-4.14, 5.0, 35.63], [-0.5, 7.04, 35.4], [-4.53, 7.09, 34.24], [-5.27, 2.96, 34.02], [-6.55, 5.61, 33.63], [-2.16, 6.45, 33.55], [-3.46, 9.2, 33.18], [-4.18, 5.01, 33.09], [-3.83, 2.97, 31.9], [-4.4, 7.11, 31.74], [-1.36, 7.71, 31.28], [-5.67, 4.53, 31.06], [-2.8, 5.02, 30.96], [-3.3, 9.04, 30.61], [-6.82, 11.21, 41.21], [-7.47, 7.06, 40.86], [-8.66, 9.69, 40.7], [-8.72, 4.5, 40.78], [-10.13, 7.05, 40.4], [-6.27, 9.11, 40.18], [-10.28, 9.11, 38.9], [-6.59, 11.12, 38.69], [-7.94, 5.57, 38.4], [-7.91, 8.44, 38.28], [-4.83, 9.09, 37.99], [-9.92, 7.03, 37.76], [-9.58, 4.99, 36.56], [-10.28, 9.1, 36.35], [-7.23, 9.73, 36.04], [-11.55, 6.42, 35.95], [-8.49, 7.02, 35.62], [-4.85, 9.12, 35.38], [-8.87, 9.06, 34.28], [-9.61, 5.0, 33.98], [-10.92, 7.72, 33.66], [-6.49, 8.54, 33.5], [-7.86, 11.16, 33.32], [-8.56, 6.99, 33.04], [-8.23, 5.0, 31.49], [-8.88, 9.09, 31.78], [-5.83, 9.56, 30.9], [-10.29, 6.33, 31.33], [-6.98, 7.06, 31.2], [-7.83, 11.01, 30.81]], "relaxed_positions_A": [[-8.73, 6.65, 7.6], [-6.54, 7.9, 6.79], [-6.54, 9.22, 9.11], [-8.72, 10.77, 9.25], [-8.72, 6.19, 11.41], [-6.54, 7.74, 11.37], [-6.54, 9.25, 13.57], [-8.72, 10.79, 13.57], [-8.72, 6.17, 15.75], [-6.54, 7.71, 15.75], [-6.54, 9.25, 17.93], [-8.72, 10.79, 17.93], [-8.72, 6.17, 20.11], [-6.54, 7.71, 20.11], [-6.54, 9.25, 22.29], [-8.72, 10.79, 22.29], [-8.73, 6.18, 24.49], [-6.53, 7.68, 24.43], [-6.56, 9.33, 26.51], [-8.71, 10.83, 26.57], [-8.6, 5.98, 29.1], [-6.51, 7.76, 28.65], [-4.37, 6.65, 7.6], [-2.18, 7.9, 6.79], [-2.18, 9.22, 9.11], [-8.72, 4.61, 9.25], [-4.36, 6.19, 11.41], [-2.18, 7.74, 11.37], [-2.18, 9.25, 13.57], [-8.72, 4.62, 13.57], [-4.36, 6.17, 15.75], [-2.18, 7.71, 15.75], [-6.54, 3.08, 17.93], [-8.72, 4.62, 17.93], [-4.36, 6.17, 20.11], [-2.18, 7.71, 20.11], [-6.54, 3.08, 22.29], [-8.72, 4.62, 22.29], [-4.37, 6.14, 24.47], [-2.19, 7.66, 24.42], [-2.24, 9.26, 26.52], [-8.73, 4.67, 26.72], [-4.54, 5.92, 28.94], [-2.48, 7.65, 28.62], [-0.01, 0.49, 7.6], [-10.9, 7.9, 6.79], [-10.9, 9.22, 9.11], [0.0, 4.61, 9.25], [-0.0, 0.02, 11.41], [-10.9, 7.74, 11.37], [2.18, 3.08, 13.57], [0.0, 4.62, 13.57], [0.0, 0.0, 15.75], [-10.9, 7.71, 15.75], [2.18, 3.08, 17.93], [0.0, 4.62, 17.93], [4.36, 6.17, 20.11], [-10.9, 7.71, 20.11], [2.18, 3.08, 22.29], [0.0, 4.62, 22.29], [-0.01, 0.03, 24.43], [-10.91, 7.72, 24.45], [-10.85, 9.3, 26.6], [0.0, 4.64, 26.74], [-8.6, 12.19, 28.85], [-10.83, 7.68, 28.73], [-0.01, 6.65, 7.6], [-2.18, 1.73, 6.79], [-2.18, 3.06, 9.11], [-4.36, 4.61, 9.25], [-0.0, 6.19, 11.41], [-2.18, 1.57, 11.37], [-2.18, 3.08, 13.57], [-4.36, 4.62, 13.57], [0.0, 6.17, 15.75], [-2.18, 1.54, 15.75], [-2.18, 3.08, 17.93], [-4.36, 4.62, 17.93], [0.0, 6.17, 20.11], [-2.18, 1.54, 20.11], [-2.18, 3.08, 22.29], [-4.36, 4.62, 22.29], [0.01, 6.15, 24.5], [-2.19, 1.55, 24.46], [-2.21, 3.13, 26.6], [-4.41, 4.58, 26.63], [-0.2, 6.22, 28.92], [-2.02, 1.48, 28.68], [1.91, 7.03, 41.22], [1.26, 2.88, 40.87], [0.07, 5.51, 40.7], [0.01, 0.32, 40.79], [-1.4, 2.87, 40.41], [2.46, 4.92, 40.19], [-1.55, 4.93, 38.9], [2.14, 6.93, 38.7], [0.79, 1.39, 38.41], [0.82, 4.26, 38.29], [-9.18, 11.07, 38.0], [-1.19, 2.85, 37.77], [-0.84, 0.81, 36.57], [-1.55, 4.91, 36.36], [1.5, 5.55, 36.05], [-2.82, 2.23, 35.96], [0.22, 2.89, 35.61], [-9.19, 11.09, 35.47], [-0.16, 4.97, 34.16], [-0.86, 0.83, 34.05], [-2.19, 3.56, 33.72], [2.23, 4.32, 33.66], [0.97, 7.04, 33.28], [0.17, 2.94, 32.99], [0.49, 0.84, 31.92], [-0.12, 5.01, 31.53], [2.92, 5.51, 31.33], [-1.47, 2.41, 31.21], [1.66, 2.91, 31.0], [1.01, 7.0, 30.8], [-2.45, 9.09, 41.22], [-3.1, 4.94, 40.87], [-4.29, 7.57, 40.7], [-4.35, 2.37, 40.79], [-5.76, 4.92, 40.41], [-1.9, 6.98, 40.19], [-5.91, 6.98, 38.9], [-2.22, 8.99, 38.7], [-3.57, 3.44, 38.41], [-3.54, 6.32, 38.29], [-0.46, 6.96, 38.0], [-5.55, 4.9, 37.77], [-5.2, 2.86, 36.57], [-5.91, 6.97, 36.36], [-2.86, 7.6, 36.05], [-7.18, 4.29, 35.96], [-4.13, 4.94, 35.64], [-0.49, 6.98, 35.4], [-4.5, 7.04, 34.27], [-5.24, 2.91, 34.03], [-6.52, 5.6, 33.65], [-2.16, 6.41, 33.53], [-3.42, 9.17, 33.17], [-4.17, 4.97, 33.12], [-3.83, 2.93, 31.93], [-4.4, 7.08, 31.77], [-1.36, 7.7, 31.3], [-5.65, 4.51, 31.1], [-2.8, 4.96, 31.0], [-3.3, 9.05, 30.64], [-6.81, 11.14, 41.22], [-7.46, 6.99, 40.87], [-8.65, 9.62, 40.7], [-8.71, 4.43, 40.79], [-10.11, 6.98, 40.41], [-6.26, 9.03, 40.19], [-10.27, 9.04, 38.9], [-6.58, 11.04, 38.7], [-7.93, 5.5, 38.41], [-7.89, 8.37, 38.29], [-4.82, 9.02, 38.0], [-9.91, 6.96, 37.77], [-9.56, 4.92, 36.57], [-10.27, 9.02, 36.36], [-7.22, 9.66, 36.05], [-11.54, 6.34, 35.96], [-8.48, 6.97, 35.63], [-4.83, 9.07, 35.38], [-8.85, 9.03, 34.3], [-9.61, 4.95, 33.97], [-10.9, 7.71, 33.68], [-6.48, 8.51, 33.52], [-7.83, 11.14, 33.32], [-8.54, 6.97, 33.04], [-8.21, 5.01, 31.51], [-8.87, 9.13, 31.81], [-5.85, 9.6, 30.95], [-10.29, 6.3, 31.36], [-6.97, 7.08, 31.2], [-7.85, 11.04, 30.81]], "largest_force_eV_per_A": 0.017}, "run_times": ["structure search with the learned potential PET-MAD and D3 (178 atoms): 218 s on 16 vCPUs (AMD EPYC).", "r²SCAN+rVV10 potentials and edges of a bulk crystal in our DFT code (2 atoms): 8 s on 16 vCPUs (AMD EPYC).", "HSE06 band edges of a bulk crystal in our DFT code (2 atoms): 15 s on 16 vCPUs (AMD EPYC).", "r²SCAN+rVV10 relaxation of a slab in our DFT code, 3 runs (88 to 178 atoms): 58 to 293 s each on 16 vCPUs (AMD EPYC).", "r²SCAN+rVV10 single point of a slab in our DFT code, 3 runs (88 to 178 atoms): 36 to 304 s each on 16 vCPUs (AMD EPYC)."]}